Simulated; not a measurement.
{"material": "P2₁/m Ta₂Se₃(10-1) on R3m InSe(0001)", "family": "metals on semiconductors and insulators", "design": {"substrate": "InSe R3m", "film": "Ta2Se3", "fit": 1}, "method": "One abrupt interface between two stoichiometric slabs in vacuum, at 0 K, with the film strained to the substrate. Indices are on the axes of each space group's standard setting. Each crystal was relaxed beforehand in r²SCAN+rVV10 in VASP. The learned potential PET-MAD ranked its faces and endings, and with D3 chose the arrangement, and but for magnetic metals and some other magnets set the film's thinning and inner displacements and each slab's far face, which DFT holds as they are. r²SCAN+rVV10 in our DFT code (PAW, 480 eV, dipole correction) relaxed up to 6 Å on each side of the interface, and the same atoms of each slab alone, for up to three pairs of endings. The values are those of the pair with the highest work of separation less the cost of its two cuts, which is the potential's less what the bare slabs gain in DFT. Band edges are those of the unstrained bulk crystals in HSE06, plus any spin–orbit shift from r²SCAN in VASP, lined up by the atoms' potentials in each slab's middle, and followed to the interface along any field there.", "check_against_measurements": {"summary": "The barriers were compared with published measurements on 249 pairs, whatever face was measured and with a pair's two barriers related by its measured gap, and were 0.45 eV off for electrons and 0.53 for holes (root mean square), with the largest misses on wide gaps. Their differences between two substrates under one metal beat predicting none, though for electrons only narrowly without the gaps of over 5 eV, but those between two metals on one substrate didn't: they were 0.44 eV off against 0.38, though 70% of those measured at 0.2 eV or more had the right sign. The works were compared with those of 62 pairs, mostly from liquid drops on ceramics or glass and then raised by 28% (the median by which the solid metals' calculated surface energies exceed their liquids' measured surface tensions), and were 0.76 J/m² too high on average, most of all on nitrides, SiC and diamond, and their differences were worse than predicting none (1.04 against 0.54 J/m²). The dipole is unchecked. Where two metals' barriers were calculated to differ by 0.65 eV or more, the measured difference was typically a third of that, so a ranking of metals is the calculation's, and may not hold in real contacts. The 25 electron barriers that were calculated at 0.6 eV or less, with 1.5 eV or more for holes, were 0.5 eV too low on average. About a fifth of the library was added after this comparison: most of its magnets, ordered alloys and semimetals, every crystal of over 24 atoms, and those with Pr, Nd or a noble gas. Eleven electron barriers with those metals, seven of them Cr's, were then 0.77 eV off, or 0.43 without Cr on BN, which was 2.2 eV too low. Three more were stopped unfinished.", "properties": {"electron barrier": {"bar": "missed, with an error in a change of substrate of 0.63 eV, against a bar of 0.40 and 1.31 for predicting no change", "least_change_taken_as_resolved": "0.65 eV"}, "hole barrier": {"bar": "missed, with an error in a change of substrate of 0.80 eV, against a bar of 0.40 and 1.71 for predicting no change", "least_change_taken_as_resolved": "0.8 eV"}}, "failed": {"a barrier's change between two metals on one substrate": "an error of 0.44 eV, against a bar of 0.40 and 0.38 for predicting no change", "work of separation": "an error in a change of 1.04 J/m², against a bar of 0.45 and 0.54 for predicting no change"}}, "known_limit": "Against measurements of liquid metals on crystals with a gap, this method's works of separation did worse than predicting no change. They are those of ideal, clean faces, and can be many times the measured ones, above all on diamond, SiC and nitrides. Our DFT code often warns that a k-mesh, which is shifted off Γ, lacks the crystal's symmetry. For 107 bulk crystals with that warning, the HSE06 gaps were within 0.1 eV of VASP's. Its effect on the slabs is untested.", "warnings": ["Nothing tests how far the two crystals would react in time, or whether this interface could be grown. Other faces, endings or oxygen contents can give very different values."], "caution": "Some of these results are doubtful; see the notes after them.", "substrate": {"formula": "InSe", "space_group": "R3m", "lattice_lengths_A": [4.022, 4.022, 25.297], "face": "(0001)", "cells_in_the_ending": 1, "outer_planes_before_relaxing": "Se, In at 1.3 Å", "on_the_relaxed_bare_face": "each element's outermost atom lies at a depth of 0.0 Å for Se and 1.3 Å for In", "hse06_gap_eV": 1.12, "r2scan_rvv10_gap_without_spin_orbit_coupling_eV": 0.8, "spin_orbit_coupling_included": true, "bare_ionisation_energy_eV": 5.68, "bare_electron_affinity_eV": 4.55}, "film": {"formula": "Ta2Se3", "space_group": "P2_1/m", "lattice_lengths_A": [6.552, 3.415, 9.216], "face": "(10-1)", "cells_in_the_ending": 1, "outer_planes_before_relaxing": "Se₂, Se at 0.5 Å, Ta at 0.8 Å, Ta₂ at 1.8 Å", "on_the_relaxed_bare_face": "each element's outermost atom lies at a depth of 0.0 Å for Se and 1.0 Å for Ta", "note": "The lattice lengths are the unstrained crystal's, and the bare levels the strained film's.", "bare_work_function_eV": 4.6}, "fit": "2 cells of Ta₂Se₃(10-1) on 5 of InSe(0001), with [010] along [10-10], in 70.0 Å² and 100 atoms; the film is strained by +2.0% and +1.4% in the plane and −1.0% along its normal", "values": {"electron_barrier_eV": 0.0, "hole_barrier_eV": 1.12, "work_of_separation_J_per_m2": 0.29, "shortest_distance_across_A": 3.39, "interface_dipole_eV": 0.05}, "standard_errors": {"electron_barrier_eV": 0.2, "hole_barrier_eV": 0.2, "interface_dipole_eV": 0.2}, "definitions": {"electron_barrier_eV": "The substrate's conduction edge less the Fermi level.", "hole_barrier_eV": "The Fermi level less the substrate's valence edge.", "work_of_separation_J_per_m2": "The energy to part the interface into two relaxed slabs, with the film still strained.", "shortest_distance_across_A": "The shortest distance between an atom of the substrate and one of the film.", "interface_dipole_eV": "How far joining raises the film's levels against the substrate's, from where a common vacuum level puts them.", "standard_errors": "Rough allowances for tied endings, a field in a slab, charge in r²SCAN's bands or a semimetal's gap on the k-mesh. They aren't statistical, and leave out the method's own error."}, "search": ["the learned potential PET-MAD, with D3's dispersion, relaxed 32 placings, and has a work of separation of 0.31 J/m² for this one", "InSe ends, before relaxing and in one cell of its face, in Se, In at 1.3 Å", "Ta₂Se₃ ends, before relaxing and in one cell of its face, in Se₂, Se at 0.5 Å, Ta at 0.8 Å, Ta₂ at 1.8 Å"], "other_endings": [], "bonding": "shortest distance across 3.39 Å (Se–Se, the film's atom first); contacts within 1.17 times their covalent radii and 0.7 Å of both atoms' shortest: none", "structure": {"cell_A": [[0.0, 6.966, 0.0], [-10.055, -3.483, 0.0], [0.0, 0.0, 48.0]], "symbols": "Se In In Se Se In In Se Se In In Se Se In In Se Se In In Se Se In In Se Se In In Se Se In In Se Se In In Se Se In In Se Se In In Se Se In In Se Se In In Se Se In In Se Se In In Se Se Se Se Ta Ta Ta Ta Se Se Se Se Se Se Ta Ta Ta Ta Se Se Se Se Se Se Ta Ta Ta Ta Se Se Se Se Se Se Ta Ta Ta Ta Se Se Se", "substrate_atoms": 60, "positions_from_the_learned_potential_A": [[-6.03, 3.49, 6.67], [-8.04, 2.33, 7.94], [-8.04, 2.32, 10.74], [-4.02, 0.0, 12.01], [-8.04, 2.32, 15.11], [-6.03, 1.16, 16.38], [-6.03, 1.16, 19.17], [-8.04, 2.32, 20.44], [-6.03, 1.16, 23.54], [-8.04, 0.0, 24.8], [-0.01, 6.96, 27.59], [-6.03, 1.15, 28.88], [-2.01, 3.49, 6.67], [-4.02, 2.33, 7.94], [-4.02, 2.32, 10.74], [-0.0, 0.0, 12.01], [-4.02, 2.32, 15.11], [-2.01, 1.16, 16.38], [-2.01, 1.16, 19.17], [-4.02, 2.32, 20.44], [-2.01, 1.16, 23.54], [-4.02, -0.01, 24.81], [-6.01, 3.47, 27.62], [-2.03, 1.15, 28.87], [-4.02, 0.01, 6.67], [-6.03, -1.15, 7.94], [-6.03, -1.16, 10.74], [-2.01, 3.48, 12.01], [-6.03, -1.16, 15.11], [-4.02, 4.64, 16.38], [-4.02, 4.64, 19.17], [-6.03, -1.16, 20.44], [-4.02, 4.64, 23.54], [-6.03, 3.48, 24.82], [-8.03, 0.0, 27.59], [-4.0, 4.63, 28.94], [-8.04, 0.01, 6.67], [-10.05, -1.15, 7.94], [-0.0, 2.32, 10.74], [-6.03, 3.48, 12.01], [-0.0, 2.32, 15.11], [-8.04, -2.32, 16.38], [-8.04, -2.32, 19.17], [0.0, 2.32, 20.44], [-8.04, -2.32, 23.54], [-0.0, 0.0, 24.8], [-2.02, 3.48, 27.6], [-8.04, -2.33, 28.83], [-10.05, -3.48, 6.67], [-2.01, 5.81, 7.94], [-2.01, 5.81, 10.74], [-8.04, 0.0, 12.01], [-2.01, 5.81, 15.11], [-10.06, 1.16, 16.38], [0.0, 4.64, 19.17], [-2.01, 5.81, 20.44], [-0.0, 4.64, 23.54], [-2.02, 3.49, 24.81], [-4.03, -0.03, 27.61], [-0.01, 4.63, 28.84], [-8.99, 1.19, 41.19], [-2.24, 2.94, 41.33], [-5.29, 4.68, 40.93], [-7.12, 2.94, 40.41], [-0.32, 2.93, 39.65], [-2.83, 4.67, 39.54], [-6.1, 4.67, 38.4], [-8.01, 2.93, 38.07], [-0.91, 4.67, 37.89], [-4.08, 2.93, 37.8], [-6.21, 4.66, 35.45], [-9.42, -0.61, 35.16], [-2.3, 4.67, 35.12], [-4.2, 2.94, 34.84], [-7.44, 2.65, 33.75], [-10.01, 1.32, 33.56], [-3.24, 4.6, 32.78], [-5.07, 2.87, 32.32], [-8.04, -2.3, 32.19], [-1.31, 2.9, 32.01], [-8.99, -2.29, 41.19], [-2.24, -0.55, 41.33], [-5.29, 1.19, 40.93], [-7.12, -0.55, 40.41], [-0.32, 6.41, 39.65], [-2.83, 1.19, 39.54], [-6.1, 1.19, 38.4], [-8.01, -0.55, 38.07], [-0.91, 1.19, 37.89], [-4.08, -0.55, 37.8], [-6.17, 1.18, 35.56], [-9.37, 2.93, 35.39], [-2.32, 1.16, 35.15], [-4.22, -0.59, 34.82], [-7.36, -0.27, 33.76], [-0.07, 0.94, 33.52], [-3.19, 1.19, 32.8], [-5.03, -0.56, 32.3], [-8.16, 1.14, 31.8], [-1.37, 6.35, 31.93]], "relaxed_positions_A": [[-6.03, 3.49, 6.67], [-8.04, 2.33, 7.94], [-8.04, 2.32, 10.74], [-4.02, 0.0, 12.01], [-8.04, 2.32, 15.11], [-6.03, 1.16, 16.38], [-6.03, 1.16, 19.17], [-8.04, 2.32, 20.44], [-6.03, 1.16, 23.54], [-8.04, 0.0, 24.8], [-0.02, 6.96, 27.58], [-6.03, 1.15, 28.87], [-2.01, 3.49, 6.67], [-4.02, 2.33, 7.94], [-4.02, 2.32, 10.74], [0.0, 0.0, 12.01], [-4.02, 2.32, 15.11], [-2.01, 1.16, 16.38], [-2.01, 1.16, 19.17], [-4.02, 2.32, 20.44], [-2.01, 1.16, 23.54], [-4.02, -0.01, 24.81], [-6.01, 3.47, 27.61], [-2.04, 1.16, 28.85], [-4.02, 0.01, 6.67], [-6.03, -1.15, 7.94], [-6.03, -1.16, 10.74], [-2.01, 3.48, 12.01], [-6.03, -1.16, 15.11], [-4.02, 4.64, 16.38], [-4.02, 4.64, 19.17], [-6.03, -1.16, 20.44], [-4.02, 4.64, 23.54], [-6.03, 3.48, 24.81], [-8.05, 0.01, 27.58], [-4.01, 4.64, 28.92], [-8.04, 0.01, 6.67], [-10.05, -1.15, 7.94], [0.0, 2.32, 10.74], [-6.03, 3.48, 12.01], [0.0, 2.32, 15.11], [-8.04, -2.32, 16.38], [-8.04, -2.32, 19.17], [0.0, 2.32, 20.44], [-8.04, -2.32, 23.54], [-0.0, 0.0, 24.8], [-2.03, 3.49, 27.59], [-8.05, -2.33, 28.81], [-10.05, -3.48, 6.67], [-2.01, 5.81, 7.94], [-2.01, 5.81, 10.74], [-8.04, 0.0, 12.01], [-2.01, 5.81, 15.11], [-10.06, 1.16, 16.38], [0.0, 4.64, 19.17], [-2.01, 5.81, 20.44], [0.0, 4.64, 23.54], [-2.02, 3.48, 24.81], [-4.04, -0.02, 27.59], [-0.02, 4.64, 28.84], [-8.95, 1.18, 41.26], [-2.19, 2.92, 41.4], [-5.24, 4.66, 40.99], [-7.07, 2.92, 40.47], [-0.28, 2.92, 39.72], [-2.79, 4.66, 39.6], [-6.05, 4.66, 38.46], [-7.96, 2.92, 38.14], [-0.87, 4.66, 37.96], [-4.04, 2.92, 37.86], [-6.16, 4.66, 35.48], [-9.37, -0.6, 35.26], [-2.31, 4.66, 35.17], [-4.16, 2.91, 34.83], [-7.43, 2.67, 33.77], [-9.99, 1.25, 33.58], [-3.22, 4.64, 32.81], [-5.05, 2.88, 32.35], [-8.05, -2.3, 32.19], [-1.28, 2.9, 32.04], [-8.95, -2.31, 41.26], [-2.19, -0.56, 41.4], [-5.24, 1.18, 40.99], [-7.07, -0.56, 40.47], [-0.28, 6.4, 39.72], [-2.79, 1.18, 39.6], [-6.05, 1.17, 38.46], [-7.96, -0.57, 38.14], [-0.87, 1.17, 37.96], [-4.04, -0.56, 37.86], [-6.13, 1.18, 35.58], [-9.36, 2.89, 35.41], [-2.31, 1.16, 35.2], [-4.18, -0.57, 34.82], [-7.34, -0.29, 33.76], [-0.04, 1.02, 33.6], [-3.18, 1.18, 32.83], [-5.03, -0.55, 32.33], [-8.18, 1.17, 31.83], [-1.33, 6.37, 31.98]], "largest_force_eV_per_A": 0.066}, "notes_on_the_results": {"warnings": ["The Fermi level has reached r²SCAN's own conduction band, whose carriers hold it back, so the barriers are less sure. The edges are read just behind the relaxed atoms."]}, "run_times": ["structure search with the learned potential PET-MAD and D3 (100 atoms): 132 s on 16 vCPUs (AMD EPYC).", "r²SCAN+rVV10 potentials and edges of a bulk crystal in our DFT code (4 atoms): 8 s on 16 vCPUs (Intel Xeon).", "HSE06 band edges of a bulk crystal in our DFT code (4 atoms): 13 s on 16 vCPUs (AMD EPYC).", "r²SCAN+rVV10 relaxation of a slab in our DFT code, 3 runs (40 to 100 atoms): 50 to 435 s each on 16 vCPUs (AMD EPYC).", "r²SCAN+rVV10 single point of a slab in our DFT code, 3 runs (40 to 100 atoms): 45 to 331 s each on 16 vCPUs (AMD EPYC)."]}